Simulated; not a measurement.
{"formula": "Ti5MoMn6", "space_group": "Immm", "property": "Bader charges", "method": {"name": "r²SCAN, with Bader's analysis of the density", "program": "our DFT code", "known_error": "In our tests on over 100 crystals, our DFT code's and VASP's mean charges of an element differed by 0.01 e in the median, and by about 0.3 e at most, in perchlorates, where our DFT code's match a calculation with all the electrons."}, "notes": ["Sites are numbered by element in the order of the structure's list, and are given only where an element's atoms differ by 0.05 e or more.", "A Bader charge is not an oxidation state: in a salt it's usually smaller, and in an alloy it also counts how the atoms share the space.", "Our own script averages the atoms' charges, and gives any maximum of the density on a bond between two like atoms of a non-metal or metalloid to those atoms.", "Electrons between the atoms, as in an electride, count as an atom's unless the density has a maximum there.", "The remaining notes are on the crystal's structure and ground state.", "r²SCAN can give a metal moments that are too large, or that the real one lacks, and can choose the wrong order."], "structure": {"cell": {"a": 4.229, "b": 5.98, "c": 12.669}, "sites": [["Ti", "2a", 0, 0, 0], ["Ti", "4i", 0, 0, 0.3304], ["Ti", "4j", 0.5, 0, 0.166], ["Mo", "2d", 0.5, 0, 0.5], ["Mn", "4h", 0, 0.2443, 0.5], ["Mn", "8l", 0, 0.253, 0.1642]], "relaxed_in": "r²SCAN", "starting_structure": "a guess, made by putting other elements into another crystal's structure, and relaxing or resizing it with learned potentials"}, "values": {"mean_charges_e": {"Ti": 1.17, "Mo": -0.2, "Mn": -0.94}, "charges_of_unlike_sites_e": {"Mn1": -0.82, "Mn2": -1.0}, "mean_basin_volumes_Å3": {"Ti": 10.0, "Mo": 16.3, "Mn": 15.7}}, "ground_state": {"method": "r²SCAN", "program": "our DFT code", "energy_above_hull_meV_per_atom": 39, "magnetic_order": "ferrimagnetic"}, "run_times": {"this_property": ["Our DFT code, r²SCAN single point with Bader charges (12 atoms, 540 k-points, spin-polarised): 47 s on 16 vCPUs (AMD EPYC)."]}}